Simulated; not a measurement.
{"material": "F-43m BAs(110) on Fdd2 Sr₃P₄(100)", "family": "junctions of semiconductors and insulators", "design": {"substrate": "Sr3P4", "film": "BAs", "fit": 1}, "method": "One abrupt interface between two stoichiometric slabs in vacuum, at 0 K, with the film strained to the substrate. Indices are on the axes of each space group's standard setting. Each crystal was relaxed beforehand in r²SCAN+rVV10 in VASP. The learned potential PET-MAD ranked its faces and endings, and with D3 chose the arrangement, and but for magnetic metals and some other magnets set the film's thinning and inner displacements and each slab's far face, which DFT holds as they are. r²SCAN+rVV10 in our DFT code (PAW, 480 eV, dipole correction) relaxed up to 6 Å on each side of the interface, and the same atoms of each slab alone, for up to three pairs of endings. The values are those of the pair with the highest work of separation less the cost of its two cuts, which is the potential's less what the bare slabs gain in DFT. That pair's bare substrate is then looked up in a table, made once beforehand, of the slabs that this library's calculations relaxed for the same cut of that face. The lowest in the same cell and on the same k-mesh is taken, unless one on another mesh, or in a smaller cell that tiles this one, is clearly lower. Any with more paired anions is passed over. The table's slab is run as it stands, in this cell and on this k-mesh, and here it's 0.22 J/m² lower than the search's own. So the work of separation, the substrate's bare levels and the dipole are that slab's. The bare film is the search's own, and may not be its lowest. The field that carries the joined cell's band edges to the interface is still fitted with the search's own slab. Band edges are those of the unstrained bulk crystals in HSE06, plus any spin–orbit shift, lined up by the atoms' potentials in each slab's middle, and followed to the interface along any field there. The spin–orbit shifts of Sr₃P₄ and BAs are from r²SCAN in VASP.", "check_against_measurements": {"summary": "The valence offsets were compared with published measurements on 103 pairs, whatever face was measured, and the conduction offsets on 40, many of them derived from measured gaps. They were 0.91 and 0.93 eV off (root mean square). Half of the valence offsets were within 0.38 eV, but 19 missed by over 1 eV, and the worst by 3.9 eV. Sorted afterwards, those with a face that is said to be made neutral by a partly filled plane, or with a warning of a field, did no better than predicting no change, and those with a gap of over 6 eV were about 1.2 eV off. The work and the dipole are unchecked. About a fifth of the library was added after this comparison: most of its magnets, ordered alloys and semimetals, every crystal of over 24 atoms, and those with Pr, Nd or a noble gas.", "properties": {"valence offset": {"bar": "missed, with a mean error in a change of 0.92 eV, against a bar of 0.35 and 1.76 for predicting no change", "least_change_taken_as_resolved": "0.95 eV"}, "conduction offset": {"bar": "missed, with a mean error in a change of 0.70 eV, against a bar of 0.35 and 1.42 for predicting no change", "least_change_taken_as_resolved": "0.95 eV"}}}, "known_limit": "Our DFT code often warns that a k-mesh, which is shifted off Γ, lacks the crystal's symmetry. For 107 bulk crystals with that warning, the HSE06 gaps were within 0.1 eV of VASP's. Its effect on the slabs is untested.", "warnings": ["Nothing tests how far the two crystals would react in time, or whether this interface could be grown. Other faces, endings or oxygen contents can give very different values."], "caution": "Some of these results are doubtful; see the notes after them.", "substrate": {"formula": "Sr3P4", "space_group": "Fdd2", "lattice_lengths_A": [14.271, 17.356, 5.837], "face": "(100)", "cells_in_the_ending": 1, "outer_planes_before_relaxing": "P, P at 1.1 Å, Sr₃ at 2.3 Å (the cut goes through a plane of P₂, and leaves it partly filled, with P)", "on_the_relaxed_bare_face": "each element's outermost atom lies at a depth of 0.0 Å for P and 0.8 Å for Sr", "hse06_gap_eV": 1.5, "r2scan_rvv10_gap_without_spin_orbit_coupling_eV": 1.08, "spin_orbit_coupling_included": true, "bare_ionisation_energy_eV": 4.83, "bare_electron_affinity_eV": 3.33}, "film": {"formula": "BAs", "space_group": "F-43m", "lattice_lengths_A": [4.78, 4.78, 4.78], "face": "(110)", "cells_in_the_ending": 1, "outer_planes_before_relaxing": "BAs, BAs at 1.7 Å", "on_the_relaxed_bare_face": "each element's outermost atom lies at a depth of 0.0 Å for As and 0.5 Å for B", "note": "The lattice lengths are the unstrained crystal's, and the bare levels the strained film's.", "hse06_gap_eV": 1.75, "r2scan_rvv10_gap_without_spin_orbit_coupling_eV": 1.34, "spin_orbit_coupling_included": true, "bare_ionisation_energy_eV": 5.58, "bare_electron_affinity_eV": 3.83}, "fit": "6 cells of BAs(110) on 2 of Sr₃P₄(100), with [1-1-2] along [001], in 101.3 Å² and 266 atoms; the film is strained by +4.8% and −0.3% in the plane and −0.3% along its normal", "values": {"valence_offset_eV": 0.14, "conduction_offset_eV": 0.39, "work_of_separation_J_per_m2": 0.84, "shortest_distance_across_A": 1.9, "interface_dipole_eV": 0.89, "alignment": "between types I and II, as the two valence edges are nearly level"}, "standard_errors": {"valence_offset_eV": 0.05, "conduction_offset_eV": 0.05, "interface_dipole_eV": 0.05}, "definitions": {"valence_offset_eV": "The film's valence edge less the substrate's.", "conduction_offset_eV": "The film's conduction edge less the substrate's.", "work_of_separation_J_per_m2": "The energy to part the interface into two relaxed slabs, with the film still strained.", "shortest_distance_across_A": "The shortest distance between an atom of the substrate and one of the film.", "interface_dipole_eV": "How far joining raises the film's levels against the substrate's, from where a common vacuum level puts them.", "standard_errors": "Rough allowances for tied endings, a field in a slab, charge in r²SCAN's bands or a semimetal's gap on the k-mesh. They aren't statistical, and leave out the method's own error."}, "search": ["the learned potential PET-MAD, with D3's dispersion, relaxed 32 placings, and has a work of separation of 1.07 J/m² for this one, against its own bare slabs", "Sr₃P₄ ends, before relaxing and in one cell of its face, in P, P at 1.1 Å, Sr₃ at 2.3 Å (the cut goes through a plane of P₂, and leaves it partly filled, with P)", "BAs ends, before relaxing and in one cell of its face, in BAs, BAs at 1.7 Å"], "other_endings": [], "bonding": "shortest distance across 1.90 Å (B–P, the film's atom first); contacts within 1.17 times their covalent radii and 0.7 Å of both atoms' shortest: B–P 3.0 per nm² at 1.90–2.14 Å, As–Sr 8.9 per nm² at 2.95–3.44 Å, B–Sr 1.0 per nm² at 3.24 Å", "structure": {"cell_A": [[5.837, 0.0, 0.0], [0.0, 17.356, 0.0], [0.0, 0.0, 61.44]], "symbols": "P P Sr Sr Sr P P P P Sr Sr Sr P P P P Sr Sr Sr P P P P Sr Sr Sr P P P P Sr Sr Sr P P P P Sr Sr Sr P P P P Sr Sr Sr P P P P Sr Sr Sr P P P P Sr Sr Sr P P P P Sr Sr Sr P P P P Sr Sr Sr P P P P Sr Sr Sr P P P P Sr Sr Sr P P P P Sr Sr Sr P P B As B As B As B As B As B As B As B As B As B As B As B As B As B As B As B As B As B As B As B As B As B As B As B As B As B As B As B As B As B As B As B As B As B As B As B As B As B As B As B As B As B As B As B As B As B As B As B As B As B As B As B As B As B As B As B As B As B As B As B As B As B As B As B As B As B As B As B As B As B As B As B As B As B As B As B As B As B As B As B As B As B As B As B As", "substrate_atoms": 98, "positions_from_the_learned_potential_A": [[2.6, 7.12, 6.57], [2.43, 8.92, 7.72], [5.46, 2.86, 8.79], [2.43, 16.8, 7.85], [2.62, 6.0, 9.2], [0.19, 0.19, 9.96], [5.63, 5.67, 9.94], [1.88, 1.6, 10.38], [4.3, 4.36, 11.14], [4.38, 1.4, 12.2], [1.42, 4.29, 12.25], [4.44, 7.36, 12.26], [4.37, 4.32, 13.38], [1.4, 7.34, 13.53], [5.78, 3.0, 14.49], [5.83, 8.66, 14.64], [2.93, 2.92, 15.76], [5.82, 0.0, 15.79], [0.01, 5.76, 15.83], [2.91, 0.02, 16.95], [2.86, 5.68, 17.1], [4.32, 1.34, 18.05], [1.45, 4.36, 18.21], [1.47, 1.42, 19.33], [4.36, 4.34, 19.36], [1.47, 7.26, 19.39], [1.45, 4.32, 20.51], [4.32, 7.34, 20.67], [2.86, 3.0, 21.62], [2.91, 8.66, 21.78], [0.01, 2.92, 22.9], [2.9, 0.0, 22.93], [2.93, 5.76, 22.96], [5.83, 0.02, 24.08], [5.78, 5.68, 24.24], [1.4, 1.34, 25.19], [4.37, 4.36, 25.35], [4.4, 1.44, 26.38], [1.46, 4.36, 26.53], [4.17, 7.26, 26.64], [4.42, 4.23, 27.6], [2.35, 6.18, 28.95], [5.76, 2.95, 28.75], [1.04, 7.62, 28.02], [2.76, 3.21, 30.03], [0.37, 0.15, 29.83], [5.4, 5.87, 30.11], [3.16, 0.18, 30.67], [4.52, 1.63, 31.61], [5.52, 15.8, 6.57], [5.35, 0.24, 7.72], [2.54, 11.53, 8.79], [5.35, 8.12, 7.85], [5.54, 14.68, 9.2], [3.1, 8.87, 9.96], [2.71, 14.35, 9.94], [4.8, 10.28, 10.38], [1.38, 13.03, 11.14], [1.46, 10.08, 12.2], [4.33, 12.97, 12.25], [1.53, 16.03, 12.26], [1.45, 13.0, 13.38], [4.32, 16.02, 13.53], [2.86, 11.68, 14.49], [2.91, 17.34, 14.64], [0.01, 11.6, 15.76], [2.9, 8.68, 15.79], [2.93, 14.44, 15.83], [5.83, 8.7, 16.95], [5.78, 14.35, 17.1], [1.4, 10.01, 18.05], [4.37, 13.04, 18.21], [4.39, 10.1, 19.33], [1.44, 13.02, 19.36], [4.39, 15.94, 19.39], [4.37, 13.0, 20.51], [1.4, 16.02, 20.67], [5.78, 11.68, 21.62], [5.83, 17.34, 21.78], [2.93, 11.6, 22.9], [5.82, 8.68, 22.93], [0.01, 14.44, 22.96], [2.91, 8.7, 24.08], [2.86, 14.35, 24.24], [4.32, 10.01, 25.19], [1.45, 13.04, 25.35], [1.41, 10.17, 26.49], [4.34, 12.91, 26.43], [1.54, 15.9, 26.45], [1.42, 13.07, 27.59], [4.99, 15.26, 28.3], [2.72, 11.77, 28.82], [3.51, 16.91, 28.57], [5.54, 12.42, 29.92], [2.4, 8.98, 30.29], [2.64, 14.58, 30.19], [5.34, 8.9, 29.15], [5.07, 9.91, 31.11], [5.02, 3.68, 54.36], [0.96, 4.56, 54.87], [3.81, 6.71, 53.08], [3.79, 4.58, 53.08], [4.79, 3.81, 51.38], [0.9, 4.55, 51.38], [1.87, 3.82, 49.71], [3.81, 4.56, 49.7], [4.79, 3.82, 48.02], [0.9, 4.56, 48.02], [1.87, 3.82, 46.34], [3.81, 4.56, 46.34], [4.79, 3.82, 44.65], [0.9, 4.56, 44.65], [3.82, 6.71, 42.97], [3.81, 4.56, 42.97], [4.79, 3.82, 41.28], [0.9, 4.56, 41.28], [1.87, 3.82, 39.6], [3.81, 4.56, 39.6], [4.79, 3.82, 37.91], [0.9, 4.56, 37.91], [1.87, 3.8, 36.26], [3.81, 4.56, 36.22], [4.79, 3.79, 34.55], [0.86, 4.6, 34.57], [2.02, 3.74, 33.22], [3.82, 4.6, 32.78], [3.07, 0.79, 54.36], [4.85, 1.66, 54.87], [1.87, 3.81, 53.08], [1.84, 1.69, 53.08], [2.85, 0.92, 51.38], [4.79, 1.66, 51.38], [5.76, 0.93, 49.71], [1.87, 1.67, 49.7], [2.84, 0.93, 48.02], [4.79, 1.67, 48.02], [5.76, 0.93, 46.34], [1.87, 1.67, 46.34], [2.84, 0.93, 44.65], [4.79, 1.67, 44.65], [1.87, 3.82, 42.97], [1.87, 1.67, 42.97], [2.84, 0.93, 41.28], [4.79, 1.67, 41.28], [5.76, 0.93, 39.6], [1.87, 1.67, 39.6], [2.84, 0.93, 37.91], [4.79, 1.67, 37.91], [5.76, 0.92, 36.26], [1.86, 1.66, 36.25], [2.83, 0.93, 34.57], [4.77, 1.65, 34.61], [5.65, 0.84, 32.93], [1.78, 1.76, 32.94], [5.02, 12.36, 54.36], [0.96, 13.24, 54.87], [3.81, 15.38, 53.08], [3.79, 13.26, 53.08], [4.79, 12.49, 51.38], [0.9, 13.23, 51.38], [1.87, 12.5, 49.71], [3.81, 13.24, 49.7], [4.79, 12.5, 48.02], [0.9, 13.24, 48.02], [1.87, 12.5, 46.34], [3.81, 13.24, 46.34], [4.79, 12.5, 44.65], [0.9, 13.24, 44.65], [3.82, 15.39, 42.97], [3.81, 13.24, 42.97], [4.79, 12.5, 41.28], [0.9, 13.24, 41.28], [1.87, 12.5, 39.6], [3.81, 13.24, 39.6], [4.79, 12.5, 37.91], [0.9, 13.24, 37.91], [1.88, 12.49, 36.24], [3.83, 13.23, 36.22], [4.82, 12.46, 34.53], [0.89, 13.27, 34.53], [2.06, 12.37, 33.19], [3.87, 13.24, 32.74], [1.13, 15.25, 54.36], [2.9, 16.13, 54.87], [5.76, 0.92, 53.08], [5.73, 16.15, 53.08], [0.9, 15.38, 51.38], [2.85, 16.12, 51.38], [3.82, 15.39, 49.71], [5.76, 16.13, 49.7], [0.9, 15.39, 48.02], [2.84, 16.13, 48.02], [3.82, 15.39, 46.34], [5.76, 16.13, 46.34], [0.9, 15.39, 44.65], [2.84, 16.13, 44.65], [5.76, 0.93, 42.97], [5.76, 16.13, 42.97], [0.9, 15.39, 41.28], [2.84, 16.13, 41.28], [3.82, 15.39, 39.6], [5.76, 16.13, 39.6], [0.9, 15.39, 37.91], [2.84, 16.13, 37.91], [3.82, 15.39, 36.23], [5.77, 16.12, 36.22], [0.91, 15.39, 34.53], [2.82, 16.16, 34.52], [4.0, 15.27, 33.17], [5.83, 16.06, 32.77], [3.07, 9.46, 54.36], [4.85, 10.34, 54.87], [1.87, 12.49, 53.08], [1.84, 10.37, 53.08], [2.85, 9.6, 51.38], [4.79, 10.34, 51.38], [5.76, 9.6, 49.71], [1.87, 10.34, 49.7], [2.84, 9.6, 48.02], [4.79, 10.34, 48.02], [5.76, 9.6, 46.34], [1.87, 10.34, 46.34], [2.84, 9.6, 44.65], [4.79, 10.34, 44.65], [1.87, 12.5, 42.97], [1.87, 10.34, 42.97], [2.84, 9.6, 41.28], [4.79, 10.34, 41.28], [5.76, 9.6, 39.6], [1.87, 10.34, 39.6], [2.84, 9.6, 37.91], [4.79, 10.34, 37.91], [5.78, 9.6, 36.22], [1.89, 10.35, 36.24], [2.88, 9.63, 34.58], [4.82, 10.32, 34.5], [5.83, 9.48, 32.85], [1.93, 10.38, 32.91], [1.13, 6.57, 54.36], [2.9, 7.45, 54.87], [5.76, 9.6, 53.08], [5.73, 7.47, 53.08], [0.9, 6.71, 51.38], [2.85, 7.45, 51.38], [3.82, 6.71, 49.71], [5.76, 7.45, 49.7], [0.9, 6.71, 48.02], [2.84, 7.45, 48.02], [3.82, 6.71, 46.34], [5.76, 7.45, 46.34], [0.9, 6.71, 44.65], [2.84, 7.45, 44.65], [5.76, 9.6, 42.97], [5.76, 7.45, 42.97], [0.9, 6.71, 41.28], [2.84, 7.45, 41.28], [3.82, 6.71, 39.6], [5.76, 7.45, 39.6], [0.9, 6.71, 37.91], [2.84, 7.45, 37.91], [3.83, 6.71, 36.24], [5.77, 7.46, 36.24], [0.91, 6.7, 34.6], [2.82, 7.5, 34.55], [4.01, 6.6, 33.23], [0.02, 7.37, 32.85]], "relaxed_positions_A": [[2.6, 7.12, 6.57], [2.43, 8.92, 7.72], [5.46, 2.86, 8.79], [2.43, 16.8, 7.85], [2.62, 6.0, 9.2], [0.19, 0.19, 9.96], [5.63, 5.67, 9.94], [1.88, 1.6, 10.38], [4.3, 4.36, 11.14], [4.38, 1.4, 12.2], [1.42, 4.29, 12.25], [4.44, 7.36, 12.26], [4.37, 4.32, 13.38], [1.4, 7.34, 13.53], [5.78, 3.0, 14.49], [5.83, 8.66, 14.64], [2.93, 2.92, 15.76], [5.82, 0.0, 15.79], [0.01, 5.76, 15.83], [2.91, 0.02, 16.95], [2.86, 5.68, 17.1], [4.32, 1.34, 18.05], [1.45, 4.36, 18.21], [1.47, 1.42, 19.33], [4.36, 4.34, 19.36], [1.47, 7.26, 19.39], [1.45, 4.32, 20.51], [4.32, 7.34, 20.67], [2.86, 3.0, 21.62], [2.91, 8.66, 21.78], [0.01, 2.92, 22.9], [2.9, 0.0, 22.93], [2.93, 5.76, 22.96], [5.83, 0.02, 24.08], [5.78, 5.68, 24.24], [1.4, 1.34, 25.19], [4.37, 4.36, 25.35], [4.4, 1.38, 26.47], [1.45, 4.42, 26.54], [4.25, 7.27, 26.66], [4.43, 4.25, 27.58], [2.44, 6.17, 29.19], [5.78, 2.95, 28.76], [1.3, 7.3, 27.75], [2.79, 3.22, 29.88], [0.25, 0.12, 29.86], [5.39, 6.05, 30.04], [3.17, -0.27, 31.24], [4.31, 1.56, 31.65], [5.52, 15.8, 6.57], [5.35, 0.24, 7.72], [2.54, 11.53, 8.79], [5.35, 8.12, 7.85], [5.54, 14.68, 9.2], [3.1, 8.87, 9.96], [2.71, 14.35, 9.94], [4.8, 10.28, 10.38], [1.38, 13.03, 11.14], [1.46, 10.08, 12.2], [4.33, 12.97, 12.25], [1.53, 16.03, 12.26], [1.45, 13.0, 13.38], [4.32, 16.02, 13.53], [2.86, 11.68, 14.49], [2.91, 17.34, 14.64], [0.01, 11.6, 15.76], [2.9, 8.68, 15.79], [2.93, 14.44, 15.83], [5.83, 8.7, 16.95], [5.78, 14.35, 17.1], [1.4, 10.01, 18.05], [4.37, 13.04, 18.21], [4.39, 10.1, 19.33], [1.44, 13.02, 19.36], [4.39, 15.94, 19.39], [4.37, 13.0, 20.51], [1.4, 16.02, 20.67], [5.78, 11.68, 21.62], [5.83, 17.34, 21.78], [2.93, 11.6, 22.9], [5.82, 8.68, 22.93], [0.01, 14.44, 22.96], [2.91, 8.7, 24.08], [2.86, 14.35, 24.24], [4.32, 10.01, 25.19], [1.45, 13.04, 25.35], [1.41, 10.12, 26.53], [4.32, 12.94, 26.51], [1.56, 15.91, 26.51], [1.36, 13.02, 27.67], [4.53, 15.81, 27.84], [2.74, 11.72, 28.79], [3.12, 17.05, 28.98], [5.73, 12.01, 30.35], [2.12, 8.93, 30.17], [2.69, 14.36, 30.1], [5.17, 9.27, 29.11], [4.66, 9.41, 31.19], [5.05, 3.96, 54.28], [0.99, 4.84, 54.79], [3.85, 6.99, 53.0], [3.82, 4.86, 53.0], [4.83, 4.09, 51.3], [0.94, 4.83, 51.31], [1.91, 4.1, 49.63], [3.85, 4.84, 49.63], [4.82, 4.1, 47.94], [0.93, 4.84, 47.94], [1.91, 4.1, 46.26], [3.85, 4.84, 46.26], [4.82, 4.1, 44.57], [0.93, 4.84, 44.57], [3.85, 6.99, 42.89], [3.85, 4.84, 42.89], [4.82, 4.1, 41.21], [0.93, 4.84, 41.2], [1.91, 4.1, 39.52], [3.85, 4.84, 39.52], [4.82, 4.1, 37.84], [0.93, 4.84, 37.84], [1.91, 4.07, 36.18], [3.85, 4.84, 36.15], [4.82, 4.08, 34.49], [0.91, 4.87, 34.53], [2.09, 4.02, 33.18], [3.88, 4.84, 32.71], [3.11, 1.07, 54.28], [4.89, 1.94, 54.79], [1.9, 4.09, 53.0], [1.88, 1.97, 53.0], [2.88, 1.2, 51.3], [4.83, 1.94, 51.31], [5.8, 1.21, 49.63], [1.9, 1.94, 49.63], [2.88, 1.21, 47.94], [4.82, 1.94, 47.94], [5.8, 1.21, 46.26], [1.9, 1.94, 46.26], [2.88, 1.21, 44.57], [4.82, 1.94, 44.57], [1.91, 4.1, 42.89], [1.9, 1.94, 42.89], [2.88, 1.21, 41.21], [4.82, 1.94, 41.2], [5.8, 1.21, 39.52], [1.9, 1.94, 39.52], [2.88, 1.21, 37.84], [4.82, 1.94, 37.84], [5.8, 1.18, 36.2], [1.89, 1.94, 36.18], [2.85, 1.19, 34.52], [4.81, 1.93, 34.56], [5.67, 1.08, 32.89], [1.86, 2.05, 32.87], [5.05, 12.64, 54.28], [0.99, 13.51, 54.79], [3.85, 15.66, 53.0], [3.82, 13.54, 53.0], [4.83, 12.77, 51.3], [0.94, 13.51, 51.31], [1.91, 12.78, 49.63], [3.85, 13.52, 49.63], [4.82, 12.78, 47.94], [0.93, 13.52, 47.94], [1.91, 12.78, 46.26], [3.85, 13.52, 46.26], [4.82, 12.78, 44.57], [0.93, 13.52, 44.57], [3.85, 15.67, 42.89], [3.85, 13.52, 42.89], [4.82, 12.78, 41.21], [0.93, 13.52, 41.2], [1.91, 12.78, 39.52], [3.85, 13.52, 39.52], [4.82, 12.78, 37.84], [0.93, 13.52, 37.84], [1.9, 12.77, 36.13], [3.85, 13.51, 36.12], [4.82, 12.8, 34.42], [0.93, 13.52, 34.41], [1.94, 12.77, 32.82], [3.87, 13.53, 32.67], [1.16, 15.53, 54.28], [2.94, 16.41, 54.79], [5.79, 1.2, 53.0], [5.77, 16.43, 53.0], [0.94, 15.66, 51.3], [2.88, 16.4, 51.31], [3.85, 15.67, 49.63], [5.8, 16.41, 49.63], [0.93, 15.67, 47.94], [2.88, 16.41, 47.94], [3.85, 15.67, 46.26], [5.8, 16.41, 46.26], [0.93, 15.67, 44.57], [2.88, 16.41, 44.57], [5.8, 1.21, 42.89], [5.8, 16.41, 42.89], [0.93, 15.67, 41.21], [2.88, 16.41, 41.2], [3.85, 15.67, 39.52], [5.8, 16.41, 39.52], [0.93, 15.67, 37.84], [2.88, 16.41, 37.84], [3.85, 15.67, 36.13], [5.8, 16.39, 36.15], [0.93, 15.65, 34.47], [2.87, 16.41, 34.44], [3.89, 15.73, 32.74], [5.87, 16.32, 32.75], [3.11, 9.74, 54.28], [4.89, 10.62, 54.79], [1.9, 12.77, 53.0], [1.88, 10.65, 53.0], [2.88, 9.88, 51.3], [4.83, 10.62, 51.31], [5.8, 9.88, 49.63], [1.9, 10.62, 49.63], [2.88, 9.88, 47.94], [4.82, 10.62, 47.94], [5.8, 9.88, 46.26], [1.9, 10.62, 46.26], [2.88, 9.88, 44.57], [4.82, 10.62, 44.57], [1.91, 12.78, 42.89], [1.9, 10.62, 42.89], [2.88, 9.88, 41.21], [4.82, 10.62, 41.2], [5.8, 9.88, 39.52], [1.9, 10.62, 39.52], [2.88, 9.88, 37.84], [4.82, 10.62, 37.84], [5.79, 9.9, 36.13], [1.9, 10.63, 36.13], [2.86, 9.91, 34.44], [4.81, 10.62, 34.4], [5.84, 9.76, 32.77], [1.93, 10.69, 32.7], [1.16, 6.85, 54.28], [2.94, 7.73, 54.79], [5.79, 9.88, 53.0], [5.77, 7.75, 53.0], [0.94, 6.99, 51.3], [2.88, 7.72, 51.31], [3.85, 6.99, 49.63], [5.8, 7.73, 49.63], [0.93, 6.99, 47.94], [2.88, 7.73, 47.94], [3.85, 6.99, 46.26], [5.8, 7.73, 46.26], [0.93, 6.99, 44.57], [2.88, 7.73, 44.57], [5.8, 9.88, 42.89], [5.8, 7.73, 42.89], [0.93, 6.99, 41.21], [2.88, 7.73, 41.2], [3.85, 6.99, 39.52], [5.8, 7.73, 39.52], [0.93, 6.99, 37.84], [2.88, 7.73, 37.84], [3.89, 6.99, 36.17], [5.82, 7.75, 36.17], [1.0, 6.96, 34.57], [2.9, 7.77, 34.48], [4.1, 6.89, 33.1], [0.16, 7.61, 32.81]], "largest_force_eV_per_A": 0.059}, "notes_on_the_results": {"warnings": ["The slab of Sr₃P₄ carries a field, by which its levels are put 0.35 eV higher at the interface than in its middle. The values are less sure for that.", "Alone, the slab of Sr₃P₄ has states deep in its gap, as a face that isn't fully reconstructed does. Its bare levels, the dipole and the work may therefore be far from a real surface's, and so may the line-up where the crystals hardly bond.", "The joined cell has next to no gap in r²SCAN, so the offsets depend on how the states there are filled.", "The joined cell has rearranged, moving an atom of P in Sr₃P₄ by 2.9 Å, and another search could end elsewhere.", "Alone, the slab of Sr₃P₄ has rearranged, moving an atom of P by 2.7 Å. Its bare levels are that slab's, and the work is measured against it.", "The method joins the film to the table's slab again only where under 0.5 J/m² of work is left, so this joined cell is the search's own, and may not be the lowest. A lower one would have a higher work, and could have another line-up and dipole.", "The comparison with measurements had each search's own bare slabs and joined cell, so it doesn't test a work that is found this way."]}, "run_times": ["structure search with the learned potential PET-MAD and D3 (266 atoms): 695 s on 16 vCPUs (AMD EPYC).", "r²SCAN+rVV10 potentials and edges of a bulk crystal in our DFT code, 2 runs (2 to 14 atoms): 4 to 8 s each on 16 vCPUs (AMD EPYC).", "HSE06 band edges of a bulk crystal in our DFT code, 2 runs (2 to 14 atoms): 8 to 17 s each on 16 vCPUs (AMD EPYC, Intel Xeon).", "r²SCAN+rVV10 relaxation of a slab in our DFT code, 4 runs (98 to 266 atoms): 344 to 4,177 s each on 16 vCPUs (AMD EPYC, Intel Xeon).", "r²SCAN+rVV10 single point of a slab in our DFT code, 3 runs (98 to 266 atoms): 102 to 906 s each on 16 vCPUs (AMD EPYC).", "r²SCAN+rVV10 single point of the table's slab in our DFT code (98 atoms): 66 s on 16 vCPUs (Intel Xeon).", "HSE06 band edges of Sr₃P₄, at listed points and over the zone, in our DFT code (14 atoms): 28 s on 16 vCPUs (AMD EPYC).", "HSE06 band edges of BAs, at listed points and over the zone, in our DFT code (2 atoms): 9 s on 16 vCPUs (AMD EPYC)."]}